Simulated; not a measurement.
{"subject": "Diffusion of Al along the coincidence interface of Rh(111) with Al-terminated α-Al2O3(0001)", "series": ["Solutes and the host's own atoms diffusing along the coincidence interface of Rh(111) with Al-terminated α-Al2O3(0001), in which the moving element changes", "Diffusion of Al along interfaces of Rh (fcc), in which the liner or cap changes"], "method": "Plane-wave PAW r²SCAN, at a cutoff of 540 eV, with no spin–orbit coupling, zero-point energy, tunnelling or entropy. The periodic cell has 164 sites and one defect, 9.3 Å from its images. Its size is fixed, as are the atoms at its second interface, 15.2 Å away through the Rh and 9.7 Å on the other side. The perfect crystal's cell has 108 sites, and meshes that are about as dense. A learned potential proposed the defect's forms and the hops between them, some of several atoms at once, from 4.5 Å into the Rh, where heights are negative, to 1.0 Å beyond the interface. The guest wasn't tried on the sites of the Al2O3 or inside that, where it may lie lower. An optimiser of ours then relaxed on r²SCAN's forces the forms that might be lowest, and the forms and saddles of the lowest routes, aiming at 0.03 eV/Å, on 6 k-points and with a Gaussian smearing of 0.25 eV. Those runs had no spin. It passed by those of the host's hops that the potential, corrected by the case's DFT results, put about 0.3 eV or more under their route's top. Hops in which atoms pass from site to site in a ring round the cell were left out. Each relaxed hop was traced from end to end, in steps that move no atom by more than about 1 Å, so a short one may have no points but its ends and its top. No frequencies were calculated. Each energy is a single point on 33 k-points, with a search for lower electronic states, extrapolated from a smearing of 0.15 eV. There the program solves a few k-points and interpolates to the rest, and the search's trials take a coarser mesh. The other methods are such single points on r²SCAN's deciding structures, on 33 k-points, scaled to their own volume of Rh: PBEsol (510 eV, lengths × 0.9943) and RPBE (510 eV, lengths × 1.0142). Lengths, charges and moments are r²SCAN's. A route is a chain of hops that carries Al on without end, at least partly along the named direction, and its migration barrier is its highest point over that defect's lowest form. A guest and its vacancy or extra atom travel together, within about half the cell's width, so routes on which they part are left out. Each activation energy counts from the lowest state in its own cell, so where the interface binds the mover it can have a higher one than the crystal and still carry more. An activation energy adds the cost of forming that defect from the lowest state of Al in the same cell, with the host's atoms taken from or given to the perfect crystal.", "known_errors": "In random cases without a gap, a second search, twice as hard and on another potential, changed the easiest direction's value by 0.03 eV on average (2% of the mean value), and by over 0.1 eV in 4 of 32, and the other direction's by 0.02 eV on average (1% of the mean value), and by over 0.1 eV in 3 of 32. In tests, mostly of metals' grain boundaries, a new search in a cell of about twice the area changed the easiest direction's value by 0.15 eV on average (8% of the mean value), and by over 0.1 eV in 7 of 12, and the other direction's by 0.13 eV on average (6% of the mean value), and by over 0.1 eV in 3 of 11. One ordered boundary or interface at 0 K isn't a real one, which is more disordered and has many routes.", "lab_check": "This sort missed its lab check, of activation energies along wires' interfaces. Differences between liners or caps were off by 0.39 eV, or 128% of their measured size. Real liners and caps are often amorphous, and ours are crystals.", "clean_interface": {"method": "r²SCAN", "surface_cells_of_wire_and_partner": [3, 1], "angle_between_their_shortest_lattice_vectors_deg": 30.0, "wire_strain_percent": 0, "partner_principal_strains_percent": [-2.2, -2.2], "wire_thickness_A": 15.2, "partner_thickness_A": 9.7, "wire_atoms_in_a_full_layer": 12, "wire_atoms_added_at_the_interface": 0, "wires_outer_layers": [{"atoms": 12, "spacing_from_the_partners_first_layer_A": 1.94}], "pairs_across_the_interface": {"Rh-Al": {"shortest_A": 2.54, "within_3.16_A": {"pairs_per_nm2": 16.0, "mean_A": 2.54}}, "Rh-O": {"shortest_A": 2.33, "within_2.5_A": {"pairs_per_nm2": 16.0, "mean_A": 2.33}}}, "work_of_separation_J_m2": 1.43, "work_of_parting_one_layer_within_the_wire_J_m2": 4.7, "found_by": "learned potentials' searches over translations and the number of the wire's atoms, with the lowest forms relaxed in r²SCAN. The orientation and termination were chosen, and the interface was kept sharp.", "works_between_the_materials": "They're of this form in a slab with the oxide's far face bare, since a second interface raises them."}, "in_the_perfect_crystal": [{"defect": "Al on a site", "searched": {"PET-MAD": {"starts": 5, "forms": 1}, "r²SCAN": {"forms": 1}}, "forms": [{"form": "A", "Al": {"neighbours_A": {"Rh": [2.68, 2.68, 2.68, 2.68, 2.68, 2.68, 2.68, 2.68, 2.68, 2.68, 2.68, 2.68]}, "next_atom_beyond_those_A": 3.79, "Voronoi_volume_A3": 13.6, "from_the_nearest_Rh_site_A": 0.0, "Bader_charge_e": 2.13}, "over_the_lowest_form_eV": {"r²SCAN": 0.0}}], "lowest_form_over_the_lowest_state_of_Al_here_eV": {"r²SCAN": 0.0, "PBEsol": 0.0, "RPBE": 0.0}}, {"defect": "Al in place of Rh, with one Rh vacancy", "searched": {"PET-MAD": {"starts": 20, "forms": 4, "paths": 9}, "r²SCAN": {"forms": 3, "paths": 2}}, "forms": [{"form": "A", "Al": {"neighbours_A": {"Rh": [2.66, 2.66, 2.66, 2.66, 2.68, 2.68, 2.68, 2.69, 2.69, 2.69, 2.7, 2.74]}, "next_atom_beyond_those_A": 3.76, "Voronoi_volume_A3": 13.7, "from_the_nearest_Rh_site_A": 0.05, "Bader_charge_e": 2.12}, "emptiest_Rh_site_before_it_was_emptied": {"neighbours_A": {"Rh": [2.69, 2.69, 2.69, 2.69, 2.69, 2.69, 2.69, 2.69, 2.69, 2.69, 2.69, 2.69]}, "next_atom_beyond_those_A": 3.8, "Voronoi_volume_A3": 13.7}, "nearest_atom_to_that_site_now_A": 2.64, "Al_to_that_A": 5.33, "over_the_lowest_form_eV": {"r²SCAN": 0.0}}, {"form": "B", "Al": {"neighbours_A": {"Rh": [2.63, 2.63, 2.63, 2.64, 2.67, 2.67, 2.71, 2.71, 2.71, 2.71, 2.74]}, "next_atom_beyond_those_A": 3.72, "Voronoi_volume_A3": 14.6, "from_the_nearest_Rh_site_A": 0.06, "Bader_charge_e": 2.07}, "emptiest_Rh_site_before_it_was_emptied": {"neighbours_A": {"Rh": [2.69, 2.69, 2.69, 2.69, 2.69, 2.69, 2.69, 2.69, 2.69, 2.69, 2.69, 2.69]}, "next_atom_beyond_those_A": 3.8, "Voronoi_volume_A3": 13.7}, "nearest_atom_to_that_site_now_A": 2.62, "Al_to_that_A": 2.62, "over_the_lowest_form_eV": {"r²SCAN": 0.07}}], "lowest_form_over_the_lowest_state_of_Al_here_eV": {"r²SCAN": 1.77, "PBEsol": 2.01, "RPBE": 1.66}, "main_hops": [{"hop": 1, "between_forms": ["B", "B"], "atoms_that_move_A": [["Al", 2.56]], "Al_at_the_top": {"neighbours_A": {"Rh": [2.4, 2.4, 2.4, 2.4]}, "next_atom_beyond_those_A": 2.94, "Voronoi_volume_A3": 16.8, "Bader_charge_e": 2.07}, "top_over_its_two_ends_eV": {"r²SCAN": [0.75, 0.75]}, "top_over_the_lowest_form_eV": {"r²SCAN": 0.82}}, {"hop": 2, "between_forms": ["B", "B"], "atoms_that_move_A": [["Rh", 2.62]], "Rh_at_the_top": {"neighbours_A": {"Al": [2.39], "Rh": [2.44, 2.48, 2.57, 2.79, 2.8, 3.04, 3.04]}, "next_atom_beyond_those_A": 3.39, "Voronoi_volume_A3": 17.2, "Bader_charge_e": -0.33}, "top_over_its_two_ends_eV": {"r²SCAN": [1.63, 1.63]}, "top_over_the_lowest_form_eV": {"r²SCAN": 1.7}}], "lowest_route_in_any_direction": {"hops_in_a_repeat": 4, "repeat_A": 2.69, "highest_hop": 2, "migration_barrier_eV": {"r²SCAN": 1.7, "PBEsol": 1.81, "RPBE": 1.55}}}, {"defect": "Al as an interstitial, or on a site beside an interstitial Rh atom", "not_calculated": "The learned potential put this defect's forms, and any routes that it found, over 1 eV above another's."}], "at_the_interface": [{"defect": "Al on a site", "searched": {"PET-MAD": {"starts": 20, "forms": 4}, "r²SCAN": {"forms": 4}}, "forms": [{"form": "A", "Al": {"height_A": -3.13, "neighbours_A": {"Rh": [2.62, 2.62, 2.62, 2.67, 2.67, 2.67, 2.67, 2.67, 2.67, 2.68, 2.68, 2.68]}, "next_atom_beyond_those_A": 3.8, "Voronoi_volume_A3": 13.3, "from_the_nearest_Rh_site_A": 0.03, "moment_muB": -0.0}, "over_the_lowest_form_eV": {"r²SCAN": 0.0}}], "lowest_form_over_the_lowest_state_of_Al_here_eV": {"r²SCAN": 0.0, "PBEsol": 0.0, "RPBE": 0.0}}, {"defect": "Al in place of Rh, with one Rh vacancy", "searched": {"PET-MAD": {"starts": 82, "forms": 67, "paths": 201}, "r²SCAN": {"forms": 13, "paths": 8, "further_tops_looked_at": 9}}, "forms": [{"form": "A", "Al": {"height_A": -0.64, "neighbours_A": {"O": [1.9]}, "next_atom_beyond_those_A": 2.6, "Voronoi_volume_A3": 13.5, "from_the_nearest_Rh_site_A": 0.33, "Bader_charge_e": 2.13, "moment_muB": -0.0}, "emptiest_Rh_site_before_it_was_emptied": {"height_A": -0.97, "neighbours_A": {"O": [2.33], "Al": [2.54], "Rh": [2.61, 2.61, 2.62, 2.62, 2.66, 2.67, 2.71, 2.84, 2.84]}, "next_atom_beyond_those_A": 3.47, "Voronoi_volume_A3": 13.5}, "nearest_atom_to_that_site_now_A": 2.31, "Al_to_that_A": 5.26, "host_atoms_well_off_their_sites": 1, "over_the_lowest_form_eV": {"r²SCAN": 0.0}}, {"form": "B", "Al": {"height_A": -0.61, "neighbours_A": {"O": [1.88]}, "next_atom_beyond_those_A": 2.55, "Voronoi_volume_A3": 13.4, "from_the_nearest_Rh_site_A": 0.36, "Bader_charge_e": 2.13, "moment_muB": -0.0}, "emptiest_Rh_site_before_it_was_emptied": {"height_A": -0.97, "neighbours_A": {"O": [2.33], "Al": [2.54], "Rh": [2.61, 2.61, 2.62, 2.62, 2.66, 2.67, 2.71, 2.84, 2.84]}, "next_atom_beyond_those_A": 3.47, "Voronoi_volume_A3": 13.5}, "nearest_atom_to_that_site_now_A": 2.31, "Al_to_that_A": 4.61, "host_atoms_well_off_their_sites": 1, "over_the_lowest_form_eV": {"r²SCAN": 0.04}}, {"form": "C", "Al": {"height_A": -0.62, "neighbours_A": {"O": [1.89]}, "next_atom_beyond_those_A": 2.59, "Voronoi_volume_A3": 14.5, "from_the_nearest_Rh_site_A": 0.36, "Bader_charge_e": 2.03, "moment_muB": -0.0}, "emptiest_Rh_site_before_it_was_emptied": {"height_A": -0.97, "neighbours_A": {"O": [2.33], "Al": [2.54], "Rh": [2.61, 2.61, 2.62, 2.62, 2.66, 2.67, 2.71, 2.84, 2.84]}, "next_atom_beyond_those_A": 3.47, "Voronoi_volume_A3": 13.5}, "nearest_atom_to_that_site_now_A": 2.3, "Al_to_that_A": 2.56, "host_atoms_well_off_their_sites": 1, "over_the_lowest_form_eV": {"r²SCAN": 0.05}}, {"form": "D", "Al": {"height_A": -0.62, "neighbours_A": {"O": [1.89]}, "next_atom_beyond_those_A": 2.56, "Voronoi_volume_A3": 14.3, "from_the_nearest_Rh_site_A": 0.35, "Bader_charge_e": 2.06, "moment_muB": -0.0}, "emptiest_Rh_site_before_it_was_emptied": {"height_A": -0.97, "neighbours_A": {"O": [2.33], "Al": [2.54], "Rh": [2.61, 2.61, 2.62, 2.62, 2.66, 2.67, 2.71, 2.84, 2.84]}, "next_atom_beyond_those_A": 3.47, "Voronoi_volume_A3": 13.5}, "nearest_atom_to_that_site_now_A": 2.38, "Al_to_that_A": 2.83, "host_atoms_well_off_their_sites": 1, "over_the_lowest_form_eV": {"r²SCAN": 0.65}}, {"form": "E", "Al": {"height_A": -0.62, "neighbours_A": {"O": [1.89]}, "next_atom_beyond_those_A": 2.55, "Voronoi_volume_A3": 14.3, "from_the_nearest_Rh_site_A": 0.35, "Bader_charge_e": 2.06, "moment_muB": -0.0}, "emptiest_Rh_site_before_it_was_emptied": {"height_A": -0.97, "neighbours_A": {"O": [2.33], "Al": [2.54], "Rh": [2.61, 2.61, 2.62, 2.62, 2.66, 2.67, 2.71, 2.84, 2.84]}, "next_atom_beyond_those_A": 3.47, "Voronoi_volume_A3": 13.5}, "nearest_atom_to_that_site_now_A": 2.38, "Al_to_that_A": 2.81, "host_atoms_well_off_their_sites": 1, "over_the_lowest_form_eV": {"r²SCAN": 0.65}}], "main_hops": [{"hop": 1, "between_forms": ["D", "one that isn't listed"], "atoms_that_move_A": [["Rh", 2.39]], "Rh_at_the_top": {"height_A": -0.97, "neighbours_A": {"Al": [2.37], "Rh": [2.5, 2.58, 2.73, 2.75], "O": [2.63, 2.75]}, "next_atom_beyond_those_A": 3.11, "Voronoi_volume_A3": 16.7, "Bader_charge_e": -0.26, "moment_muB": 0.58}, "top_over_the_lowest_form_eV": {"r²SCAN": 1.46}}, {"hop": 2, "between_forms": ["E", "D"], "atoms_that_move_A": [["Al", 2.77]], "Al_at_the_top": {"height_A": -0.28, "neighbours_A": {"O": [1.89, 2.26], "Rh": [2.38, 2.47]}, "next_atom_beyond_those_A": 2.64, "Voronoi_volume_A3": 15.3, "Bader_charge_e": 2.14, "moment_muB": -0.0}, "top_over_its_two_ends_eV": {"r²SCAN": [0.87, 0.87]}, "top_over_the_lowest_form_eV": {"r²SCAN": 1.52}}, {"hop": 3, "between_forms": ["E", "C"], "atoms_that_move_A": [["Rh", 2.39]], "Rh_at_the_top": {"height_A": -1.0, "neighbours_A": {"Al": [2.36], "Rh": [2.48, 2.57, 2.74, 2.74], "O": [2.67, 2.8]}, "next_atom_beyond_those_A": 3.13, "Voronoi_volume_A3": 16.7, "Bader_charge_e": -0.28, "moment_muB": 0.53}, "top_over_its_two_ends_eV": {"r²SCAN": [0.89, 1.48]}, "top_over_the_lowest_form_eV": {"r²SCAN": 1.53}}], "lowest_route_along_[-101]": {"hops_in_a_repeat": 12, "repeat_A": {"[-101]": 4.03, "[1-21]": 2.33}, "highest_hop": 3, "migration_barrier_eV": {"r²SCAN": 1.53, "PBEsol": 1.63, "RPBE": 1.36}}, "lowest_route_along_[1-21]": {"hops_in_a_repeat": 12, "repeat_A": {"[-101]": 4.03, "[1-21]": 2.33}, "highest_hop": 3, "migration_barrier_eV": {"r²SCAN": 1.53, "PBEsol": 1.63, "RPBE": 1.36}}}, {"defect": "Al as an interstitial, or on a site beside an interstitial Rh atom", "searched": {"PET-MAD": {"starts": 110, "paths": 63}, "r²SCAN": {"paths": 2}}, "main_hops": [{"hop": 1, "between_forms": ["B", "D"], "atoms_that_move_A": [["Al", 2.51]], "Al_at_the_top": {"height_A": 0.36, "neighbours_A": {"O": [1.77, 1.79]}, "next_atom_beyond_those_A": 2.27, "Voronoi_volume_A3": 9.8, "moment_muB": 0.0}}, {"hop": 2, "between_forms": ["D", "E"], "atoms_that_move_A": [["Al", 1.17]], "Al_at_the_top": {"height_A": 1.45, "neighbours_A": {"O": [1.69, 1.7, 1.73]}, "next_atom_beyond_those_A": 2.43, "Voronoi_volume_A3": 9.1, "moment_muB": 0.0}}], "lowest_route_along_[-101]": {"hops_in_a_repeat": 6, "repeat_A": {"[-101]": 4.03, "[1-21]": 2.33}, "highest_hop": 2}, "lowest_route_along_[1-21]": {"hops_in_a_repeat": 6, "repeat_A": {"[-101]": 4.03, "[1-21]": 2.33}, "highest_hop": 2}}], "no_result": "These searches give no activation energy along the interface, since its energies there include the clean cell's own gain.", "run_times": ["search for forms and paths on the learned potential PET-MAD, 19 runs (107 to 165 atoms): 2 to 953 s each on 8 vCPUs (AMD EPYC, Intel Xeon).", "search for forms and paths on the learned potential PET-MAD, 2 runs (163 to 165 atoms): 1,418 to 1,644 s each on 16 vCPUs (AMD EPYC, Intel Xeon).", "r²SCAN relaxations of forms, paths and saddles in the DFT code, 34 runs (163 to 165 atoms): 146 to 1,542 s each on 16 vCPUs (AMD EPYC, Intel Xeon).", "r²SCAN single point, with a search for lower electronic states, in the DFT code, in which at least one calculation stopped for want of memory, 4 runs (163 to 164 atoms): 2,227 to 4,696 s each on 16 vCPUs (AMD EPYC 9755, Intel Xeon, Intel Xeon 6975P-C).", "r²SCAN single point, with a search for lower electronic states, in the DFT code, 21 runs (107 to 165 atoms): 40 to 151 s each on one H100.", "PBEsol stresses of the perfect crystal, for its lattice, in the DFT code (1 atoms): 6 s on 16 vCPUs (AMD EPYC).", "PBEsol single point, with a search for lower electronic states, in the DFT code, 11 runs (107 to 165 atoms): 22 to 36 s each on one H100.", "RPBE stresses of the perfect crystal, for its lattice, in the DFT code (1 atoms): 5 s on 16 vCPUs (AMD EPYC).", "RPBE single point, with a search for lower electronic states, in the DFT code, 11 runs (107 to 165 atoms): 24 to 61 s each on one H100.", "r²SCAN single point, with a search for lower electronic states, in the DFT code, 2 runs (108 to 164 atoms): 37 to 96 s each on one H200.", "PBEsol single point, with a search for lower electronic states, in the DFT code (164 atoms): 34 s on one H200.", "RPBE single point, with a search for lower electronic states, in the DFT code (164 atoms): 40 s on one H200.", "r²SCAN relaxations of forms, paths and saddles in the DFT code, 5 runs (107 to 108 atoms): 277 to 1,160 s each on 8 vCPUs (AMD EPYC, Intel Xeon).", "PBEsol single point, with a search for lower electronic states, in the DFT code (108 atoms): 224 s on 16 vCPUs (Intel Xeon).", "RPBE single point, with a search for lower electronic states, in the DFT code (108 atoms): 594 s on 16 vCPUs (Intel Xeon)."]}